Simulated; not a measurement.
{"material": "LiAg2In", "structure_type": "space group Fm-3m", "space_group": "Fm-3m (225)", "method": "Plane-wave PAW DFT, on a perfect, fully ordered crystal. r²SCAN, PBEsol and RPBE each relaxed it at 0 K within its space group, and searched its primitive cell for a lower electronic or magnetic state. Each keeps its own lattice. The main method is r²SCAN, whose lattice and moments any further method takes, with no such search. Spin–orbit coupling is left out unless it's named. The values are thermal means at 295 K over the interpolated bands' Fermi surface, of both spins. ρλ is the resistivity times the mean free path if every state has the same path, and at equal specularity and reflection a lower one usually means that walls and grain boundaries cost less. Its mean is that of the mean conductivity. The ballistic conductance is per area of the named plane. Sheets are counted in the double-zone scheme where the space group sticks bands together. A separate HSE06 run did search for a lower state, and the doubts give its result. These values have no lab check of their own.", "conventional_cell_by_method": {"r²SCAN": {"a_A": 6.5725}, "PBEsol": {"a_A": 6.5059}, "RPBE": {"a_A": 6.7443}}, "primitive_cell_in_r²SCAN": {"vectors_A": [[0.0, 3.2862, 3.2862], [3.2862, 0.0, 3.2862], [3.2862, 3.2862, 0.0]], "fractional_sites": [["Li", 0.0, 0.0, 0.0], ["Ag", 0.25, 0.25, 0.25], ["Ag", 0.75, 0.75, 0.75], ["In", 0.5, 0.5, 0.5]]}, "by_method": {"r²SCAN": {"rho_lambda_1e-16_ohm_m2": 9.53, "ballistic_conductance_1e15_S_m2": {"(001)": 0.8, "(110)": 0.771, "(111)": 0.796, "mean over all planes": 0.787}, "area_of_both_spins_per_A2": 32.1, "mean_speed_1e5_m_s": 13.5, "states_per_eV_and_atom": 0.268}, "PBEsol": {"rho_lambda_1e-16_ohm_m2": 9.33, "ballistic_conductance_1e15_S_m2": {"(001)": 0.817, "(110)": 0.787, "(111)": 0.812, "mean over all planes": 0.804}, "area_of_both_spins_per_A2": 32.8, "mean_speed_1e5_m_s": 13.0, "states_per_eV_and_atom": 0.274}, "RPBE": {"rho_lambda_1e-16_ohm_m2": 10.1, "ballistic_conductance_1e15_S_m2": {"(001)": 0.752, "(110)": 0.726, "(111)": 0.752, "mean over all planes": 0.742}, "area_of_both_spins_per_A2": 30.3, "mean_speed_1e5_m_s": 12.4, "states_per_eV_and_atom": 0.3}, "r²SCAN with spin–orbit coupling": {"rho_lambda_1e-16_ohm_m2": 9.56, "ballistic_conductance_1e15_S_m2": {"(001)": 0.795, "(110)": 0.768, "(111)": 0.795, "mean over all planes": 0.784}, "area_of_both_spins_per_A2": 32.0, "mean_speed_1e5_m_s": 13.4, "states_per_eV_and_atom": 0.268}, "LAK": {"rho_lambda_1e-16_ohm_m2": 9.48, "ballistic_conductance_1e15_S_m2": {"(001)": 0.802, "(110)": 0.775, "(111)": 0.802, "mean over all planes": 0.791}, "area_of_both_spins_per_A2": 32.3, "mean_speed_1e5_m_s": 13.6, "states_per_eV_and_atom": 0.266}, "TASK": {"rho_lambda_1e-16_ohm_m2": 9.57, "ballistic_conductance_1e15_S_m2": {"(001)": 0.797, "(110)": 0.767, "(111)": 0.793, "mean over all planes": 0.784}, "area_of_both_spins_per_A2": 31.9, "mean_speed_1e5_m_s": 14.4, "states_per_eV_and_atom": 0.25}, "HSE06": {"rho_lambda_1e-16_ohm_m2": 9.48, "ballistic_conductance_1e15_S_m2": {"(001)": 0.803, "(110)": 0.774, "(111)": 0.801, "mean over all planes": 0.791}, "area_of_both_spins_per_A2": 32.2, "mean_speed_1e5_m_s": 14.7, "states_per_eV_and_atom": 0.246}}, "mean_rho_lambda": {"range_across_methods_as_percent_of_their_mean": 8.0, "over_copper's_in_the_same_functional": {"r²SCAN": 1.45, "PBEsol": 1.43, "RPBE": 1.46, "r²SCAN with spin–orbit coupling": 1.45, "LAK": 1.44, "TASK": 1.46, "HSE06": 1.44}}, "sheets_in_r²SCAN_at_0_K_with_at_least_1_percent_of_the_area": [{"copies": 1, "form": "open", "percent_of_the_area": 44.0, "mean_speed_1e5_m_s": 14.6}, {"copies": 1, "form": "open", "percent_of_the_area": 42.0, "mean_speed_1e5_m_s": 11.3}, {"copies": 1, "form": "closed, around holes", "percent_of_the_area": 14.0, "mean_speed_1e5_m_s": 16.0}], "percent_of_the_projected_states_within_0.1_eV_of_the_Fermi_level_in_r²SCAN": {"Li s": 4, "Li p": 3, "Ag s": 9, "Ag p": 7, "Ag d": 11, "In s": 7, "In p": 59}, "notes_on_the_results": {"doubts": ["In HSE06 the program warned of a possible lower state, with a gap or unpaired spins, though true metals can get that warning too. A search of the primitive cell found none."]}, "run_times": ["r²SCAN relaxation of the crystal, with a search for lower electronic states, in the DFT code (4 atoms): 31 s on 32 vCPUs (Intel Xeon).", "PBEsol relaxation of the crystal, with a search for lower electronic states, in the DFT code (4 atoms): 25 s on 32 vCPUs (AMD EPYC 9755).", "RPBE relaxation of the crystal, with a search for lower electronic states, in the DFT code (4 atoms): 51 s on 32 vCPUs (Intel Xeon).", "r²SCAN Fermi surface, in the DFT code (4 atoms): 9 s on 16 vCPUs (Intel Xeon 6975P-C).", "PBEsol Fermi surface, in the DFT code (4 atoms): 11 s on 16 vCPUs (Intel Xeon).", "RPBE Fermi surface, in the DFT code (4 atoms): 8 s on 16 vCPUs (Intel Xeon 6975P-C).", "r²SCAN with spin–orbit coupling Fermi surface, in the DFT code (4 atoms): 13 s on 16 vCPUs (AMD EPYC).", "LAK Fermi surface, in the DFT code (4 atoms): 14 s on 16 vCPUs (AMD EPYC 9755).", "TASK Fermi surface, in the DFT code (4 atoms): 12 s on 16 vCPUs (Intel Xeon 6975P-C).", "HSE06 Fermi surface, in the DFT code (4 atoms): 33 s on 16 vCPUs (AMD EPYC 9755).", "HSE06 Fermi surface after a search for lower electronic states, in the DFT code (4 atoms): 160 s on 16 vCPUs (AMD EPYC)."]}